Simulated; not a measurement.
{"series": "Wet etching by OH⁻ with N(CH₃)₄⁺, with 3 further water molecules: Si(OH)₃ bound to another Si through O", "what_changes": "the group that leaves", "about": "These values are gathered from the members' own records, and the series may have further members that aren't given here. A pair of members is compared in the methods that have both. The methods disagree on it if two put it in opposite orders, each by more than any stated margin, and it's otherwise too close to tell if one is within that margin. Signs are counted likewise. A percentage is null where the mean size is within the margin. Agreement between methods doesn't show that they're right.", "quantities": [{"quantity": "the free-energy barrier at 25 °C, in kJ/mol, as the largest rise from the separate reactants, their complex or an intermediate", "methods_and_checks": ["Each cluster is a free molecule, whose name gives the bond that breaks after a dash, or as atoms 1 and 2 of its SMILES, and one step's rate isn't a film's etch rate. The functionals' values are def2-TZVPD single points by PySCF 2.15.1, in SMD water unless another continuum is named, on B3LYP-D4's structures, which a learned potential proposed, and with B3LYP-D4's vibrations. Any CCSD(T) is Psi4 1.11's DLPNO, with MP2's correction to the basis limit and ωB97M-V's solvation. The separate reactants are the cluster alone, and the etchant with its waters, each at 1 mol/L but for water, which is pure. Every method's barrier is along the path whose top is the lowest found by ωB97M-V, though it may start from a minimum beside that path, and every method's highest free energy is on that same path, which needn't be the lowest by the other methods. These calculations missed their check against measurements. ωB97M-V's barriers are 13 kJ/mol (17%) off on average for molecules in water, and order 49 of 53 clearly different pairs rightly, but its differences are about as far off as the measured ones are large. Against films' etch rates it's 27 kJ/mol (30%) off for Si, Ge and their compounds, and 44 (54%) too low for metals' oxides. It orders only 24 of 35 clear pairs of films rightly, and wrongly makes nitride faster than silica in dilute HF, and Ge slower than Si in H₂O₂.", "Water's own path also runs in such a bath, so a barrier above water's doesn't mean that this etchant slows the step.", "The etchant's parts start together, and the cost of bringing them together from a dilute bath is left out."], "members": [{"member": "Si(OH)₃–OSiH₃", "note": "Associative. Its zero leaves out the coming together of C₄H₁₂N⁺ and OH⁻ from a dilute bath, whose free energy is +6 kJ/mol by ωB97M-V at 1 mol/L, from three waters round each.", "ωB97M-V": 52.5, "PBE0-D3(BJ)": 59.3, "r²SCAN-D4": 53.4, "LC-ωPBE-D3(BJ)": 57.4, "ωB97M-V in C-PCM": 50.9}, {"member": "Si(OH)₃–OSi(OH)₃", "note": "Associative. Its zero leaves out the coming together of C₄H₁₂N⁺ and OH⁻ from a dilute bath, whose free energy is +6 kJ/mol by ωB97M-V at 1 mol/L, from three waters round each.", "ωB97M-V": 58.3, "PBE0-D3(BJ)": 58.1, "r²SCAN-D4": 53.5, "LC-ωPBE-D3(BJ)": 55.7, "ωB97M-V in C-PCM": 56.3}], "agreement": {"margin": 4.0, "all methods": {"on_each_member's_sign": {"agree": 2, "disagree": 0}, "on_each_pair's_order": {"agree": 0, "disagree": 0, "too_close_to_tell": 1}}, "PBE0-D3(BJ) against ωB97M-V": {"on_each_member's_sign": {"agree": 2, "disagree": 0}, "on_each_pair's_order": {"agree": 0, "disagree": 0, "too_close_to_tell": 1}, "mean_difference": 3.3, "mean_absolute_difference_as_percent_of_the_mean_size": 6.3, "mean_absolute_difference_in_changes_between_members_as_percent_of_their_mean_size": 120.7}, "r²SCAN-D4 against ωB97M-V": {"on_each_member's_sign": {"agree": 2, "disagree": 0}, "on_each_pair's_order": {"agree": 0, "disagree": 0, "too_close_to_tell": 1}, "mean_difference": -1.95, "mean_absolute_difference_as_percent_of_the_mean_size": 5.1, "mean_absolute_difference_in_changes_between_members_as_percent_of_their_mean_size": 98.3}, "LC-ωPBE-D3(BJ) against ωB97M-V": {"on_each_member's_sign": {"agree": 2, "disagree": 0}, "on_each_pair's_order": {"agree": 0, "disagree": 0, "too_close_to_tell": 1}, "mean_difference": 1.15, "mean_absolute_difference_as_percent_of_the_mean_size": 6.8, "mean_absolute_difference_in_changes_between_members_as_percent_of_their_mean_size": 129.3}, "ωB97M-V in C-PCM against ωB97M-V": {"on_each_member's_sign": {"agree": 2, "disagree": 0}, "on_each_pair's_order": {"agree": 1, "disagree": 0}, "mean_difference": -1.8, "mean_absolute_difference_as_percent_of_the_mean_size": 3.2, "mean_absolute_difference_in_changes_between_members_as_percent_of_their_mean_size": 6.9}}}, {"quantity": "the path's highest free energy above the separate reactants at 25 °C, in kJ/mol", "methods_and_checks": ["Each cluster is a free molecule, whose name gives the bond that breaks after a dash, or as atoms 1 and 2 of its SMILES, and one step's rate isn't a film's etch rate. The functionals' values are def2-TZVPD single points by PySCF 2.15.1, in SMD water unless another continuum is named, on B3LYP-D4's structures, which a learned potential proposed, and with B3LYP-D4's vibrations. Any CCSD(T) is Psi4 1.11's DLPNO, with MP2's correction to the basis limit and ωB97M-V's solvation. The separate reactants are the cluster alone, and the etchant with its waters, each at 1 mol/L but for water, which is pure. Every method's barrier is along the path whose top is the lowest found by ωB97M-V, though it may start from a minimum beside that path, and every method's highest free energy is on that same path, which needn't be the lowest by the other methods. These calculations missed their check against measurements. ωB97M-V's barriers are 13 kJ/mol (17%) off on average for molecules in water, and order 49 of 53 clearly different pairs rightly, but its differences are about as far off as the measured ones are large. Against films' etch rates it's 27 kJ/mol (30%) off for Si, Ge and their compounds, and 44 (54%) too low for metals' oxides. It orders only 24 of 35 clear pairs of films rightly, and wrongly makes nitride faster than silica in dilute HF, and Ge slower than Si in H₂O₂.", "Water's own path also runs in such a bath, so a barrier above water's doesn't mean that this etchant slows the step.", "The etchant's parts start together, and the cost of bringing them together from a dilute bath is left out."], "members": [{"member": "Si(OH)₃–OSiH₃", "ωB97M-V": 29.8, "PBE0-D3(BJ)": 34.1, "r²SCAN-D4": 26.6, "LC-ωPBE-D3(BJ)": 37.7, "ωB97M-V in C-PCM": 21.4}, {"member": "Si(OH)₃–OSi(OH)₃", "ωB97M-V": 22.8, "PBE0-D3(BJ)": 16.9, "r²SCAN-D4": 10.9, "LC-ωPBE-D3(BJ)": 22.4, "ωB97M-V in C-PCM": 9.5}], "agreement": {"margin": 4.0, "all methods": {"on_each_member's_sign": {"agree": 2, "disagree": 0}, "on_each_pair's_order": {"agree": 1, "disagree": 0}}, "PBE0-D3(BJ) against ωB97M-V": {"on_each_member's_sign": {"agree": 2, "disagree": 0}, "on_each_pair's_order": {"agree": 1, "disagree": 0}, "mean_difference": -0.8, "mean_absolute_difference_as_percent_of_the_mean_size": 19.4, "mean_absolute_difference_in_changes_between_members_as_percent_of_their_mean_size": 145.7}, "r²SCAN-D4 against ωB97M-V": {"on_each_member's_sign": {"agree": 2, "disagree": 0}, "on_each_pair's_order": {"agree": 1, "disagree": 0}, "mean_difference": -7.55, "mean_absolute_difference_as_percent_of_the_mean_size": 28.7, "mean_absolute_difference_in_changes_between_members_as_percent_of_their_mean_size": 124.3}, "LC-ωPBE-D3(BJ) against ωB97M-V": {"on_each_member's_sign": {"agree": 2, "disagree": 0}, "on_each_pair's_order": {"agree": 1, "disagree": 0}, "mean_difference": 3.75, "mean_absolute_difference_as_percent_of_the_mean_size": 15.8, "mean_absolute_difference_in_changes_between_members_as_percent_of_their_mean_size": 118.6}, "ωB97M-V in C-PCM against ωB97M-V": {"on_each_member's_sign": {"agree": 2, "disagree": 0}, "on_each_pair's_order": {"agree": 1, "disagree": 0}, "mean_difference": -10.9, "mean_absolute_difference_as_percent_of_the_mean_size": 41.3, "mean_absolute_difference_in_changes_between_members_as_percent_of_their_mean_size": 70.0}}}]}